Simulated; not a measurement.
{"property": "nucleation of a metal on a surface: a small cluster, flat against heaped", "metal": "Ta", "atoms": 6, "substrate": "bare β-Si₃N₄(0001)", "series": ["Ta clusters on bare β-Si₃N₄(0001), by the number of atoms", "Clusters of 6 atoms on bare β-Si₃N₄(0001), by the metal", "Clusters of 6 Ta atoms, by the substrate"], "slab": "The slab was cut from the bulk crystal, with five atomic planes. Its lowest layers are held at the bulk's places, and their cut bonds are capped with H. Its top was annealed with the learned potential PET-MAD-S 1.6, and r²SCAN+rVV10 then chose among several forms. Its cell has 123 atoms. This is the cleaved face, whose threefold Si and twofold N atoms have states in the gap. The crystal's own narrow channels run straight through the slab, to its held back. So a structure in which the slab's atoms have moved far can count some of that gain as binding.", "method": "Plane-wave PAW DFT, with a dipole correction, a 2×2 k-mesh and 0.03 eV of Gaussian smearing, from which the energies are extrapolated to none. r²SCAN+rVV10 (cutoff 510 eV) chose the structures. PBEsol (510 eV) and rev-vdW-DF2 (510 eV) relaxed those again wherever they give a value, with no wider search. All are on r²SCAN+rVV10's lattice. HSE06+D3(BJ) (510 eV) gives single points on r²SCAN+rVV10's structures. In the DFT code each final energy had a search for lower electronic states with collinear spins, which doesn't try every magnetic order. There is no spin–orbit, zero-point or thermal term, and no vibrations were calculated. The free atom is in each method's lowest state, which needn't be the real atom's.", "search": "The learned potentials PET-MAD-S v1.6.0 and PET-OMat-S v1.0.0 (with D3) and a third one relaxed 490 random, grown and altered starts, and any that split or came within 4.3 Å of its periodic image was dropped. r²SCAN+rVV10 at 450 eV on a 1×1 k-mesh shifted off Γ began to relax 24 of their low structures, and went on with 4, of which 3 had the full settings. A potential also chose some of the relaxations' steps, but every structure here ends on DFT's own forces (at most 0.06 eV/Å, or 0.08 in the other relaxed methods).", "definitions": "A cluster is heaped if an atom sits on top of others, or stands over 1.2 Å above one and clearly further from the slab, so an upright one counts. Any other is called flat, and can be tilted, puckered or even three-dimensional. Either may be a saddle. One under which a bond of the slab has parted counts apart, as reacted. Reactions, alloying and defects weren't searched for. But for their difference, the energies are of the lower of flat and heaped, and a positive binding is a gain.", "known_errors": "This method missed our own marks against measurements. In r²SCAN+rVV10, dimers' binding on metals had a median error of 47% (0.09 eV; always guessing the measured median gives 34%), too strong in 6 of 14, with the right sign in 10 of 11 changes over 0.1 eV. Lone atoms' binding, nearly all on metals, had a median error of 26% (0.53 eV; always guessing the measured median gives 15%), too strong in 21 of 26, with the right sign in 48 of 62 changes over 0.1 eV. Whether the flat cluster of six is the lower gave the observed wetting in 50 of 59 pairs, and wrongly said 'wets' in 9 and 'does not wet' in 0, while guessing that metals alone are wetted gets 50. No nitride, silica or passivated face was among these. A search of twice the effort from another seed, on 25 random pairs of this sort, ended over 0.1 eV lower for 8 of 129 structures and as much higher for 1 (by at most 1.2 eV, or 11% of that one's binding against free atoms). It found 6 forms that the first hadn't, and missed 3. With a denser mesh (and a metal one layer thicker) or a wider sheet, the binding per atom of 12 clusters of four against free atoms moved by at most 0.09 eV (2%). Heaped less flat moved by at most 0.11 eV (10% of its mean size), but for one case whose new search missed the lowest heap, by 2.0 eV.", "doubts": ["Some of these results are doubtful; see the notes after them."], "note": "Its flat form's atoms differ in height by 1.5 Å, so that form isn't a level layer. Its heaped form reaches 1.4 Å deeper than the flat one, into the surface or a hollow of it, and so isn't a mound on top.", "energies_eV": {"heaped less flat, for the whole cluster (positive if flat is lower)": {"r²SCAN+rVV10": 0.75, "HSE06+D3(BJ)": 0.44}, "binding per atom, against lone adatoms": {"r²SCAN+rVV10": -1.01, "PBEsol": -1.05, "rev-vdW-DF2": -0.98, "HSE06+D3(BJ)": -0.93}, "binding of the last atom, against a lone adatom": {"r²SCAN+rVV10": -1.9}, "energy per atom over the bulk metal": {"r²SCAN+rVV10": 0.97, "PBEsol": 1.02, "rev-vdW-DF2": 0.93}, "binding per atom, against free atoms": {"r²SCAN+rVV10": 7.34, "PBEsol": 7.91, "rev-vdW-DF2": 7.32, "HSE06+D3(BJ)": 7.29}, "binding against two clusters, of 4 and 2 atoms": {"r²SCAN+rVV10": -1.92, "PBEsol": -2.39, "rev-vdW-DF2": -2.03, "HSE06+D3(BJ)": -2.46}, "binding against two clusters, of 3 and 3 atoms": {"r²SCAN+rVV10": -2.04, "PBEsol": -1.91, "rev-vdW-DF2": -2.04}}, "agreement_on_the_sign": {"heaped less flat, for the whole cluster (positive if flat is lower)": "all 2 methods agree", "binding per atom, against lone adatoms": "all 4 methods agree"}, "changes_of_form": ["In PBEsol the heaped cluster reacted with the surface.", "In rev-vdW-DF2 the heaped cluster reacted with the surface."], "reacted_over_the_lowest_intact_in_r²SCAN+rVV10_eV": -1.92, "structures_in_r²SCAN+rVV10": {"surface_cell_ang": [[13.16, 0.0], [-6.58, 11.4]], "flat": {"shape": "three-dimensional", "raised_atoms": 0, "distances_between_neighbours_ang": [2.53, 2.61, 2.65, 2.74, 2.8, 2.89, 3.37], "each_atom's_nearest_in_the_slab_ang": ["N 2.01", "N 2.19", "N 1.91", "N 1.99, N 2.04", "N 1.98", "N 2.04"], "heights_over_the_clean_slab's_highest_atom_but_H_ang": [1.42, 1.99, 1.41, 0.47, 1.36, 1.41], "largest_move_of_a_slab_atom_but_H_ang": 0.52, "bader_charge_e": 4.68, "atoms'_Hirshfeld_moments_muB": [0.2, 0.7, 0.5, 1.1, 0.4, 0.8], "moment_of_the_cell_muB": 4.0, "highest_filled_and_lowest_empty_level_on_the_mesh_from_the_vacuum_eV": [-4.1, -3.45], "binding_within_the_cluster_lifted_off_and_frozen_eV": 17.09, "binding_of_that_frozen_cluster_to_the_slab_eV": 26.93, "distance_to_its_periodic_image_ang": 6.3, "atoms_from_its_middle_ang": ["Ta 1.35 2.72 0.08", "Ta 0.99 -0.58 0.65", "Ta -0.64 -2.53 0.06", "Ta -0.08 -5.11 -0.87", "Ta -0.71 4.20 0.01", "Ta -0.90 1.31 0.07"], "nearest_slab_atoms_ang": ["N -0.35 -2.32 -1.82", "N -0.31 5.28 -1.60", "N -1.78 -5.82 -1.65", "N 2.02 1.99 -1.67", "N -2.06 1.40 -1.60", "N 1.76 -5.57 -1.63", "N 2.02 -0.74 -1.28", "Si 1.04 -7.17 -1.52", "Si 0.88 0.71 -1.63", "Si 1.34 -2.42 -1.54", "Si -2.59 3.05 -1.49", "Si 1.43 5.02 -1.49", "Si -2.68 -4.33 -1.48", "N 0.13 -7.19 -3.07", "Si -1.56 -6.87 -3.02", "Si -1.30 5.34 -3.01", "Si -1.66 0.66 -3.08", "Si -1.38 -2.27 -3.16", "Si 2.51 -4.84 -2.98", "Si 2.59 2.78 -3.06"]}, "heaped": {"shape": "three-dimensional", "raised_atoms": 3, "distances_between_neighbours_ang": [2.41, 2.57, 2.61, 2.62, 2.7, 2.76, 2.93, 2.95, 3.01, 3.11], "each_atom's_nearest_in_the_slab_ang": ["N 2.26, N 2.28, N 2.33, N 2.39, N 2.46, N 2.47", "N 2.17", "N 2.07", "N 2.10", "N 2.22", "N 2.00"], "heights_over_the_clean_slab's_highest_atom_but_H_ang": [-0.88, 1.44, 1.53, 1.39, 2.03, 1.5], "largest_move_of_a_slab_atom_but_H_ang": 0.6, "bader_charge_e": 4.3, "atoms'_Hirshfeld_moments_muB": [0.1, -0.2, 0.4, -0.8, 0.0, 0.4], "moment_of_the_cell_muB": 0.0, "highest_filled_and_lowest_empty_level_on_the_mesh_from_the_vacuum_eV": [-4.02, -3.46], "binding_within_the_cluster_lifted_off_and_frozen_eV": 22.66, "binding_of_that_frozen_cluster_to_the_slab_eV": 20.6, "distance_to_its_periodic_image_ang": 8.2, "atoms_from_its_middle_ang": ["Ta 1.40 -0.53 -2.05", "Ta 0.32 0.89 0.27", "Ta 0.19 -1.72 0.37", "Ta 2.59 -0.67 0.22", "Ta -2.45 -0.15 0.86", "Ta -2.06 2.17 0.33"], "nearest_slab_atoms_ang": ["N -2.92 2.18 -1.48", "N -0.42 -1.80 -1.61", "N 3.42 -1.56 -1.49", "N 1.21 1.68 -1.54", "N -2.92 -0.62 -1.25", "N 3.27 0.73 -2.84", "N -0.67 0.45 -2.95", "N 1.61 -2.86 -2.84", "Si -1.19 -0.25 -1.40", "Si 2.90 1.54 -1.13", "Si 2.42 -2.98 -1.16", "Si -4.05 0.89 -1.18", "Si 0.25 1.95 -2.91", "Si 4.15 -0.80 -2.85", "Si -0.15 -2.86 -2.91", "N 1.21 1.85 -4.36", "Si -2.49 3.05 -2.86", "N 3.60 -1.59 -4.33", "N -0.56 -1.97 -4.35"]}, "reacted": {"shape": "three-dimensional", "distances_between_neighbours_ang": [2.59, 2.67, 2.8, 2.88, 3.07, 3.3, 3.45], "each_atom's_nearest_in_the_slab_ang": ["N 1.97, N 2.17", "N 1.99, N 2.10, N 2.11", "N 2.14, N 2.18, N 2.25", "N 1.99", "N 2.03, N 2.04", "N 2.08"], "heights_over_the_clean_slab's_highest_atom_but_H_ang": [1.15, -0.09, 0.38, 1.42, 0.61, 1.49], "slab_bonds_parted": {"N–Si": 1, "Si–Si": 2}, "largest_move_of_a_slab_atom_but_H_ang": 1.19, "bader_charge_e": 6.86, "atoms'_Hirshfeld_moments_muB": [-0.3, 0.8, -0.2, 0.9, 1.2, 1.1], "moment_of_the_cell_muB": 4.0, "highest_filled_and_lowest_empty_level_on_the_mesh_from_the_vacuum_eV": [-4.3, -3.69], "distance_to_its_periodic_image_ang": 7.4, "atoms_from_its_middle_ang": ["Ta 1.67 -0.58 0.32", "Ta 1.49 -3.63 -0.92", "Ta -1.05 -1.09 -0.45", "Ta -0.40 1.28 0.59", "Ta 1.44 4.09 -0.21", "Ta -3.16 -0.07 0.67"], "nearest_slab_atoms_ang": ["N 0.94 -1.61 -1.18", "N 2.89 -5.01 -1.22", "N -0.47 2.32 -1.11", "N 1.13 5.86 -1.16", "N 2.87 2.96 -1.14", "N -3.06 -1.02 -1.17", "N -0.19 -4.87 -1.15", "N 3.43 0.10 -0.76", "N -0.92 -0.09 -2.46", "Si 2.26 1.35 -1.12", "Si 2.86 5.95 -1.03", "N 3.17 -2.58 -2.44", "Si -1.38 -3.59 -0.98", "Si 0.14 -1.47 -2.71", "Si 3.74 -1.65 -0.99", "Si -1.13 3.97 -0.94", "Si -3.61 2.03 -0.94", "N -0.99 -2.75 -2.60", "Si -2.69 -0.21 -2.62", "Si 3.89 -4.22 -2.47", "Si -4.17 -2.38 -0.82", "Si -0.19 1.51 -2.59", "N 3.39 5.25 -2.58", "N 1.40 -6.39 -2.73", "Si 0.10 6.11 -2.49", "Si 3.87 3.61 -2.45", "Si -0.25 -6.00 -2.50", "N -0.95 4.74 -2.53"]}}, "states_in_HSE06+D3(BJ)": {"flat": {"moment_of_the_cell_muB": 4.0, "highest_filled_and_lowest_empty_level_on_the_mesh_from_the_vacuum_eV": [-4.17, -3.2]}, "heaped": {"moment_of_the_cell_muB": -2.0, "highest_filled_and_lowest_empty_level_on_the_mesh_from_the_vacuum_eV": [-4.05, -3.15]}, "clean slab": {"band_edges_from_the_vacuum_on_a_3x3_mesh_through_Gamma_eV": [-6.75, -3.02]}, "D3's_part_of_heaped_less_flat_which_can_jump_with_coordination_eV": -0.28}, "lone_adatom": {"binding_against_the_free_atom_eV": {"r²SCAN+rVV10": 8.34, "PBEsol": 8.95, "rev-vdW-DF2": 8.31, "HSE06+D3(BJ)": 8.21}, "in_r²SCAN+rVV10": {"each_atom's_nearest_in_the_slab_ang": ["N 2.03, N 2.03, N 2.17"], "heights_over_the_clean_slab's_highest_atom_but_H_ang": [0.36], "largest_move_of_a_slab_atom_but_H_ang": 0.53, "bader_charge_e": 1.85, "atoms'_Hirshfeld_moments_muB": [1.0], "moment_of_the_cell_muB": 1.0, "highest_filled_and_lowest_empty_level_on_the_mesh_from_the_vacuum_eV": [-5.38, -4.03]}}, "free_atom's_unpaired_electrons": {"r²SCAN+rVV10": 3.0, "PBEsol": 3.0, "rev-vdW-DF2": 3.0, "HSE06+D3(BJ)": 3.0}, "bulk_metal_cohesive_energy_eV": {"r²SCAN+rVV10": 8.3, "PBEsol": 8.93, "rev-vdW-DF2": 8.26}, "clean_slab_in_r²SCAN+rVV10": {"band_edges_from_the_vacuum_on_a_3x3_mesh_through_Gamma_eV": [-6.19, -3.34]}, "other_runs": "Those of the lone adatom, the clean slab and the other references are in this pair's record of two atoms, and each smaller cluster's in its own.", "notes_on_the_results": {"doubts": ["An atom of the heaped cluster of 5 lies 0.8 Å below the slab's highest atom but H, and so in the surface or a hollow of it.", "An atom of the heaped cluster lies 0.9 Å below the slab's highest atom but H, and so in the surface or a hollow of it.", "The lone adatom is only metastable. A separate search found one that stretches or opens a bond of the surface, and is more strongly bound by 0.45 eV in PBEsol (5% of its binding), 0.40 eV in r²SCAN+rVV10 (5% of its binding) and 0.40 eV in rev-vdW-DF2 (5% of its binding).", "With 3, 4, 5 and 6 Ta a reacted structure lies lower in r²SCAN+rVV10, so the intact ones that the energies use are only metastable."]}, "run_times": ["relaxations with a learned potential, and not DFT, 5 runs (129 atoms): 1 to 35 s each on one shared H100.", "search for a cluster's structures on the learned potential PET-MAD-S v1.6.0 (129 atoms): 1,472 s on 8 vCPUs (AMD EPYC).", "search for a cluster's structures on the learned potential PET-OMat-S v1.0.0 (129 atoms): 598 s on 8 vCPUs (AMD EPYC).", "r²SCAN+rVV10 points of a first look at a cluster, in the DFT code, 10 runs (129 atoms): 253 to 1,019 s each on 8 vCPUs (AMD EPYC 9755, Intel Xeon).", "r²SCAN+rVV10 points of a first look at a cluster (first steps chosen on PET-MAD-S v1.6.0, corrected to them), in the DFT code, 7 runs (129 atoms): 335 to 738 s each on 8 vCPUs (AMD EPYC, AMD EPYC 9755, Intel Xeon).", "r²SCAN+rVV10 points of a first look at a cluster (first steps chosen on PET-OMat-S v1.0.0, corrected to them), in the DFT code, 7 runs (129 atoms): 307 to 1,962 s each on 8 vCPUs (AMD EPYC, AMD EPYC 9755, Intel Xeon).", "r²SCAN+rVV10 points that relax a cluster (first steps chosen on PET-MAD-S v1.6.0, corrected to them), in the DFT code, 2 runs (129 atoms): 217 to 489 s each on 8 vCPUs (AMD EPYC, Intel Xeon).", "r²SCAN+rVV10 points that relax a cluster, in the DFT code (129 atoms): 942 s on 8 vCPUs (Intel Xeon).", "r²SCAN+rVV10 points that relax a cluster (first steps chosen on PET-OMat-S v1.0.0, corrected to them), in the DFT code (129 atoms): 527 s on 8 vCPUs (Intel Xeon).", "r²SCAN+rVV10 points that relax a cluster, with the search for lower states (first steps chosen on PET-MAD-S v1.6.0, corrected to them), in the DFT code, 2 runs (129 atoms): 801 to 820 s each on 16 vCPUs (AMD EPYC).", "r²SCAN+rVV10 points that relax a cluster, with the search for lower states (first steps chosen on PET-OMat-S v1.0.0, corrected to them), in the DFT code (129 atoms): 2,484 s on 16 vCPUs (Intel Xeon).", "PBEsol points that relax a cluster, with the search for lower states (first steps chosen on PET-MAD-S v1.6.0, corrected to them), in the DFT code, 2 runs (129 atoms): 531 to 583 s each on 16 vCPUs (AMD EPYC).", "rev-vdW-DF2 points that relax a cluster, with the search for lower states (first steps chosen on PET-MAD-S v1.6.0, corrected to them), in the DFT code, 2 runs (129 atoms): 1,450 to 1,568 s each on 16 vCPUs (AMD EPYC, Intel Xeon).", "HSE06+D3(BJ) single point of a cluster on its slab, with the search for lower states, in the DFT code, 2 runs (129 atoms): 5,438 to 7,524 s each on 32 vCPUs (AMD EPYC, Intel Xeon).", "r²SCAN+rVV10 single points of a cluster lifted off its slab, with the search for lower states, in the DFT code, 2 runs (6 atoms): 621 to 1,851 s each on 8 vCPUs (Intel Xeon)."]}